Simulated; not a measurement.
{"formula": "TiTa5Mo6", "space_group": "Immm", "property": "Bader charges", "method": {"name": "r²SCAN, with Bader's analysis of the density", "program": "our DFT code", "known_error": "In our tests on over 100 crystals, our DFT code's and VASP's mean charges of an element differed by 0.01 e in the median, and by about 0.3 e at most, in perchlorates, where our DFT code's match a calculation with all the electrons."}, "notes": ["Sites are numbered by element in the order of the structure's list, and are given only where an element's atoms differ by 0.05 e or more.", "A Bader charge is not an oxidation state: in a salt it's usually smaller, and in an alloy it also counts how the atoms share the space.", "Our own script averages the atoms' charges, and gives any maximum of the density on a bond between two like atoms of a non-metal or metalloid to those atoms.", "Electrons between the atoms, as in an electride, count as an atom's unless the density has a maximum there.", "The values leave out spin–orbit coupling."], "values": {"mean_charges_e": {"Ti": 1.2, "Ta": 0.51, "Mo": -0.63}, "charges_of_unlike_sites_e": {"Ta1": 0.49, "Ta2": 0.56, "Ta3": 0.48, "Mo1": -0.66, "Mo2": -0.61}, "mean_basin_volumes_Å3": {"Ti": 10.2, "Ta": 15.7, "Mo": 18.2}}, "structure": {"cell": {"a": 4.535, "b": 6.415, "c": 13.604}, "sites": [["Ti", "2a", 0, 0, 0], ["Ta", "2d", 0.5, 0, 0.5], ["Ta", "4i", 0, 0, 0.3333], ["Ta", "4j", 0.5, 0, 0.1654], ["Mo", "4h", 0, 0.2499, 0.5], ["Mo", "8l", 0, 0.2501, 0.1666]], "relaxed_in": "r²SCAN", "starting_structure": "a guess, made by putting other elements into a known structure and scaling its cell"}, "ground_state": {"method": "r²SCAN", "program": "our DFT code", "energy_above_hull_meV_per_atom": 22, "magnetic_order": "none"}, "run_times": {"this_property": ["Our DFT code, r²SCAN single point with Bader charges (12 atoms, 480 k-points): 24 s on 16 vCPUs (AMD EPYC)."]}}